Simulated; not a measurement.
{"property": "nucleation of a metal on a surface: a small cluster, flat against heaped", "metal": "Re", "atoms": 5, "substrate": "monolayer MoTe₂", "series": ["Re clusters on monolayer MoTe₂, by the number of atoms", "Clusters of 5 atoms on monolayer MoTe₂, by the metal", "Clusters of 5 Re atoms, by the substrate"], "slab": "It's one free-standing layer. Its cell has 48 atoms.", "method": "Plane-wave PAW DFT, with a dipole correction, a 2×2 k-mesh and 0.03 eV of Gaussian smearing, from which the energies are extrapolated to none. r²SCAN+rVV10 (cutoff 450 eV) chose the structures. PBEsol (420 eV) and rev-vdW-DF2 (420 eV) relaxed those again wherever they give a value, with no wider search. Each of these has its own lattice constant. In the DFT code each final energy had a search for lower electronic states with collinear spins, which doesn't try every magnetic order. There is no spin–orbit, zero-point or thermal term, and no vibrations were calculated. The free atom is in each method's lowest state, which needn't be the real atom's.", "search": "The learned potentials PET-MAD-S v1.6.0 and PET-OMat-S v1.0.0 (with D3) and a third one relaxed 570 random, grown and altered starts, some of them as deep as the lone adatom, and any that split or came within 4.3 Å of its periodic image was dropped. r²SCAN+rVV10 at 450 eV on a 1×1 k-mesh shifted off Γ began to relax 26 of their low structures, and went on with 10, of which 3 had the full settings. A potential also chose some of the relaxations' steps, but every structure here ends on DFT's own forces (at most 0.06 eV/Å, or 0.08 in the other relaxed methods).", "definitions": "A cluster is heaped if an atom sits on top of others, or stands over 1.2 Å above one and clearly further from the slab, so an upright one counts. Any other is called flat, and can be tilted, puckered or even three-dimensional. Either may be a saddle. One under which a bond of the slab has parted counts apart, as reacted. Reactions, alloying and defects weren't searched for. But for their difference, the energies are of the lower of flat and heaped, and a positive binding is a gain.", "known_errors": "This method missed our own marks against measurements. In r²SCAN+rVV10, dimers' binding on metals had a median error of 47% (0.09 eV; always guessing the measured median gives 34%), too strong in 6 of 14, with the right sign in 10 of 11 changes over 0.1 eV. Lone atoms' binding, nearly all on metals, had a median error of 26% (0.53 eV; always guessing the measured median gives 15%), too strong in 21 of 26, with the right sign in 48 of 62 changes over 0.1 eV. Whether the flat cluster of six is the lower gave the observed wetting in 50 of 59 pairs, and wrongly said 'wets' in 9 and 'does not wet' in 0, while guessing that metals alone are wetted gets 50. No nitride, silica or passivated face was among these. A search of twice the effort from another seed, on 25 random pairs of this sort, ended over 0.1 eV lower for 8 of 129 structures and as much higher for 1 (by at most 1.2 eV, or 11% of that one's binding against free atoms). It found 6 forms that the first hadn't, and missed 3. With a denser mesh (and a metal one layer thicker) or a wider sheet, the binding per atom of 12 clusters of four against free atoms moved by at most 0.09 eV (2%). Heaped less flat moved by at most 0.11 eV (10% of its mean size), but for one case whose new search missed the lowest heap, by 2.0 eV.", "doubts": ["Some of these results are doubtful; see the notes after them."], "note": "Its flat form's atoms differ in height by 0.9 Å, so that form isn't a level layer.", "energies_eV": {"heaped less flat, for the whole cluster (positive if flat is lower)": {"r²SCAN+rVV10": -1.83, "PBEsol": -2.02, "rev-vdW-DF2": -1.83}, "binding per atom, against lone adatoms": {"r²SCAN+rVV10": -0.45, "PBEsol": 0.02, "rev-vdW-DF2": -0.08}, "binding of the last atom, against a lone adatom": {"r²SCAN+rVV10": 0.66, "PBEsol": 1.14, "rev-vdW-DF2": 1.14}, "energy per atom over the bulk metal": {"r²SCAN+rVV10": 3.62, "PBEsol": 3.49, "rev-vdW-DF2": 3.4}, "binding per atom, against free atoms": {"r²SCAN+rVV10": 4.34, "PBEsol": 5.3, "rev-vdW-DF2": 4.68}, "binding against two clusters, of 3 and 2 atoms": {"r²SCAN+rVV10": 5.43, "PBEsol": 5.87, "rev-vdW-DF2": 5.41}}, "agreement_on_the_sign": {"heaped less flat, for the whole cluster (positive if flat is lower)": "all 3 methods agree", "binding per atom, against lone adatoms": "too close to tell, as a value is within 0.04 eV of zero"}, "reacted_over_the_lowest_intact_in_r²SCAN+rVV10_eV": -10.27, "structures_in_r²SCAN+rVV10": {"surface_cell_ang": [[14.16, 0.0], [7.08, 12.26]], "flat": {"shape": "three-dimensional", "raised_atoms": 0, "distances_between_neighbours_ang": [2.27, 2.33, 2.33, 2.33, 2.33, 2.72], "each_atom's_nearest_in_the_slab_ang": ["Te 2.76", "Te 2.58, Te 2.73, Te 2.96", "Te 2.76", "Te 2.58, Te 2.72, Te 2.96", "Te 2.99, Te 3.00"], "heights_over_the_clean_slab's_highest_atom_but_H_ang": [2.31, 1.48, 2.31, 1.48, 2.41], "largest_move_of_a_slab_atom_but_H_ang": 0.61, "bader_charge_e": 0.46, "atoms'_Hirshfeld_moments_muB": [-0.6, 0.0, -0.6, 0.0, -1.0], "moment_of_the_cell_muB": -1.0, "highest_filled_and_lowest_empty_level_on_the_mesh_from_the_vacuum_eV": [-4.27, -3.94], "binding_within_the_cluster_lifted_off_and_frozen_eV": 15.14, "binding_of_that_frozen_cluster_to_the_slab_eV": 4.72, "distance_to_its_periodic_image_ang": 10.3, "atoms_from_its_middle_ang": ["Re -1.14 1.62 0.31", "Re -1.36 -0.54 -0.51", "Re 1.13 1.63 0.31", "Re 1.36 -0.53 -0.52", "Re 0.01 -2.19 0.41"], "nearest_slab_atoms_ang": ["Te -0.01 0.17 -2.59", "Te 3.60 0.04 -1.96", "Te -3.60 0.04 -1.97", "Te 1.78 3.09 -1.94", "Te -1.79 3.09 -1.93", "Te -1.72 -3.16 -1.85", "Te 1.71 -3.15 -1.85", "Mo 1.87 -1.22 -3.80"]}, "heaped": {"shape": "three-dimensional", "raised_atoms": 2, "distances_between_neighbours_ang": [2.26, 2.28, 2.29, 2.53, 2.54, 2.56, 2.68, 2.68, 3.3, 3.32], "each_atom's_nearest_in_the_slab_ang": ["Te 2.65, Te 2.77, Te 2.80", "Te 2.58, Te 2.67, Te 2.69", "Te 4.20", "Te 2.64, Te 2.80, Te 2.82", "Te 4.14"], "heights_over_the_clean_slab's_highest_atom_but_H_ang": [1.55, 1.44, 3.46, 1.57, 3.44], "largest_move_of_a_slab_atom_but_H_ang": 0.63, "bader_charge_e": 0.38, "atoms'_Hirshfeld_moments_muB": [0.3, 0.1, 0.2, 0.4, 0.2], "moment_of_the_cell_muB": 1.0, "highest_filled_and_lowest_empty_level_on_the_mesh_from_the_vacuum_eV": [-3.95, -3.71], "binding_within_the_cluster_lifted_off_and_frozen_eV": 16.11, "binding_of_that_frozen_cluster_to_the_slab_eV": 5.58, "distance_to_its_periodic_image_ang": 11.5, "atoms_from_its_middle_ang": ["Re -1.26 -0.98 -0.75", "Re 0.02 1.38 -0.85", "Re 1.11 0.29 1.17", "Re 1.28 -0.98 -0.72", "Re -1.15 0.29 1.15"], "nearest_slab_atoms_ang": ["Te 0.05 -0.18 -2.92", "Te 1.80 2.88 -2.17", "Te -1.80 2.88 -2.15", "Te -3.48 -0.24 -2.23", "Te 3.51 -0.24 -2.23", "Te -1.74 -3.30 -2.24", "Te 1.76 -3.33 -2.21", "Mo -0.07 2.08 -4.17"]}, "reacted": {"shape": "three-dimensional", "distances_between_neighbours_ang": [2.57, 2.6, 2.61, 2.82, 2.84, 2.9, 2.93], "each_atom's_nearest_in_the_slab_ang": ["Mo 2.60, Te 2.69, Mo 2.75, Te 2.76, Te 2.76, Te 2.89", "Mo 2.36, Te 2.62, Te 2.62, Te 2.62", "Mo 2.66, Te 2.73, Te 2.75, Te 2.77, Te 2.84, Mo 2.88", "Mo 2.60, Te 2.70, Mo 2.75, Te 2.77, Te 2.77, Te 2.93", "Mo 2.61, Te 2.73, Te 2.75, Te 2.77, Mo 2.86, Te 2.87"], "heights_over_the_clean_slab's_highest_atom_but_H_ang": [-1.29, -0.04, -1.27, -1.28, -1.28], "slab_bonds_parted": {"Mo–Te": 11}, "largest_move_of_a_slab_atom_but_H_ang": 2.05, "bader_charge_e": 0.25, "atoms'_Hirshfeld_moments_muB": [0.0, 0.0, 0.0, 0.0, 0.0], "moment_of_the_cell_muB": 0.0, "work_function_eV": 4.35, "distance_to_its_periodic_image_ang": 8.9, "atoms_from_its_middle_ang": ["Re -1.28 -1.33 -0.26", "Re 0.01 0.86 1.00", "Re -2.65 0.89 -0.24", "Re 1.29 -1.32 -0.25", "Re 2.63 0.90 -0.25"], "nearest_slab_atoms_ang": ["Mo 0.00 0.84 -1.37", "Mo 3.75 -1.66 -1.03", "Mo -3.75 -1.69 -1.03", "Mo 1.34 3.17 -0.22", "Te 2.06 -0.31 2.13", "Te -2.03 -0.32 2.12", "Te 0.05 3.16 2.26", "Mo -1.28 3.18 -0.16", "Te 3.74 2.96 1.20", "Te -3.75 3.00 1.15", "Te -0.01 -3.39 1.06", "Te -2.03 -0.25 -2.69", "Te 2.02 -0.25 -2.70", "Te -3.40 2.77 -2.24", "Te 3.41 2.77 -2.28", "Te -0.03 -3.03 -2.23", "Te -5.22 -0.24 0.82", "Mo 2.04 -4.21 -0.82", "Mo -2.09 -4.24 -0.82", "Te 5.28 -0.26 0.82", "Mo -5.52 1.95 -0.79", "Mo 5.50 1.96 -0.78", "Te 3.68 -3.32 1.08"]}}, "lone_adatom": {"binding_against_the_free_atom_eV": {"r²SCAN+rVV10": 4.79, "PBEsol": 5.28, "rev-vdW-DF2": 4.76}, "in_r²SCAN+rVV10": {"each_atom's_nearest_in_the_slab_ang": ["Mo 2.53, Mo 2.53, Mo 2.53, Te 2.70, Te 2.70, Te 2.70"], "heights_over_the_clean_slab's_highest_atom_but_H_ang": [-1.79], "largest_move_of_a_slab_atom_but_H_ang": 0.49, "bader_charge_e": -0.01, "atoms'_Hirshfeld_moments_muB": [0.5], "moment_of_the_cell_muB": 3.0, "highest_filled_and_lowest_empty_level_on_the_mesh_from_the_vacuum_eV": [-4.28, -4.06]}}, "free_atom's_unpaired_electrons": {"r²SCAN+rVV10": 5.0, "PBEsol": 5.0, "rev-vdW-DF2": 5.0, "HSE06+D3(BJ)": 5.0}, "bulk_metal_cohesive_energy_eV": {"r²SCAN+rVV10": 7.96, "PBEsol": 8.79, "rev-vdW-DF2": 8.08}, "clean_slab_in_r²SCAN+rVV10": {"band_edges_from_the_vacuum_on_a_3x3_mesh_through_Gamma_eV": [-5.07, -3.9]}, "other_runs": "Those of the lone adatom, the clean slab and the other references are in this pair's record of two atoms, and each smaller cluster's in its own.", "notes_on_the_results": {"doubts": ["The lone adatom lies 1.8 Å below the slab's highest atom but H, and so in the surface or a hollow of it.", "In r²SCAN+rVV10 the lone adatom has sunk into the surface, while 5 of the 5 atoms of the cluster that the energies use lie over 1.5 Å higher. So its bindings against lone adatoms include the cost of bringing those up, and don't say how atoms bind when they meet on top of the surface.", "With 2, 3, 4 and 5 Re a reacted structure lies lower in r²SCAN+rVV10, so the intact ones that the energies use are only metastable.", "The program questioned the state or energy of the flat cluster of 4 in HSE06+D3(BJ) (unconfirmed_state) and the heaped cluster in r²SCAN+rVV10 (unconfirmed_state)."]}, "run_times": ["relaxations with a learned potential, and not DFT, 5 runs (53 atoms): 1 to 18 s each on one shared H100.", "search for a cluster's structures on the learned potential PET-MAD-S v1.6.0 (53 atoms): 193 s on 8 vCPUs (Intel Xeon).", "search for a cluster's structures on the learned potential PET-OMat-S v1.0.0 (53 atoms): 246 s on 8 vCPUs (Intel Xeon).", "r²SCAN+rVV10 points of a first look at a cluster, in the DFT code, 9 runs (53 atoms): 20 to 37 s each on one H100.", "r²SCAN+rVV10 points of a first look at a cluster (first steps chosen on PET-MAD-S v1.6.0, corrected to them), in the DFT code, 8 runs (53 atoms): 27 to 31 s each on one H100.", "r²SCAN+rVV10 points of a first look at a cluster (first steps chosen on PET-OMat-S v1.0.0, corrected to them), in the DFT code, 9 runs (53 atoms): 25 to 32 s each on one H100.", "r²SCAN+rVV10 points that relax a cluster, in the DFT code, 2 runs (53 atoms): 10 to 20 s each on one H100.", "r²SCAN+rVV10 points that relax a cluster (first steps chosen on PET-MAD-S v1.6.0, corrected to them), in the DFT code, 4 runs (53 atoms): 39 to 54 s each on one H100.", "r²SCAN+rVV10 points that relax a cluster (first steps chosen on PET-OMat-S v1.0.0, corrected to them), in the DFT code, 4 runs (53 atoms): 22 to 34 s each on one H100.", "r²SCAN+rVV10 points that relax a cluster, with the search for lower states, in the DFT code (53 atoms): 70 s on one H100.", "r²SCAN+rVV10 points that relax a cluster, with the search for lower states (first steps chosen on PET-OMat-S v1.0.0, corrected to them), in the DFT code (53 atoms): 56 s on one H100.", "search for a cluster's structures at the lone adatom's depth, on the learned potential PET-MAD-S v1.6.0, 2 runs (53 atoms): 91 to 156 s each on 16 vCPUs (AMD EPYC, Intel Xeon).", "search for a cluster's structures at the lone adatom's depth, on the learned potential PET-OMat-S v1.0.0, 2 runs (53 atoms): 69 to 96 s each on 16 vCPUs (AMD EPYC, Intel Xeon).", "r²SCAN+rVV10 points that relax a cluster, with the search for lower states (first steps chosen on PET-MAD-S v1.6.0, corrected to them), in the DFT code (53 atoms): 47 s on one H100.", "PBEsol points that relax a cluster, with the search for lower states, in the DFT code (53 atoms): 33 s on one H100.", "rev-vdW-DF2 points that relax a cluster, with the search for lower states, in the DFT code (53 atoms): 29 s on one H100.", "r²SCAN+rVV10 single points of a cluster lifted off its slab, with the search for lower states, in the DFT code, 2 runs (5 atoms): 20 to 21 s each on one H100.", "PBEsol points that relax a cluster, with the search for lower states (first steps chosen on PET-OMat-S v1.0.0, corrected to them), in the DFT code (53 atoms): 37 s on one H100.", "rev-vdW-DF2 points that relax a cluster, with the search for lower states (first steps chosen on PET-OMat-S v1.0.0, corrected to them), in the DFT code (53 atoms): 36 s on one H100."]}